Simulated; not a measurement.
{"formula": "BaSbF7", "space_group": "P-1", "property": "infrared spectrum", "method": {"name": "r²SCAN, from the harmonic vibrations at Γ and the Born charges", "program": "dft", "known_error": "In our tests of r²SCAN on 200 measured infrared and Raman lines of 41 crystals, half of the frequencies were within 1.6% and nine in ten within 7%, soft ones worst, but no intensity was compared with a measurement."}, "notes": ["By symmetry, the optical modes are 27Ag, seen in Raman spectra alone; and 24Au, seen in infrared spectra alone.", "Only a few kinds of bond are examined in naming a mode's motion, so it may also stretch others.", "The lines are at their harmonic, transverse frequencies. Stability away from Γ wasn't calculated. Intensities are areas, averaged over directions and for a mole of the formula as it's written. A relative one has the largest as 100, and is null where symmetry forbids the line. Only the main shares of the kinetic energy are given.", "The values leave out spin–orbit coupling.", "The remaining notes are on the crystal's structure and ground state.", "The gap of a halide in r²SCAN is typically 25 to 35% too narrow, by our tests."], "caution": "Some of these results are doubtful; see the notes after them.", "structure": {"cell": {"a": 4.814, "b": 7.635, "c": 7.823, "alpha": 107.24, "beta": 102.82, "gamma": 90.29}, "sites": [["Ba", "2i", 0.1641, 0.3441, 0.2804], ["Sb", "2i", 0.3541, 0.1822, 0.7834], ["F", "2i", 0.0667, 0.0553, 0.8434], ["F", "2i", 0.1143, 0.1814, 0.5569], ["F", "2i", 0.2111, 0.4054, 0.9062], ["F", "2i", 0.2892, 0.5657, 0.6055], ["F", "2i", 0.3516, 0.6897, 0.2654], ["F", "2i", 0.4107, 0.8027, 0.9815], ["F", "2i", 0.4892, 0.9537, 0.6758]], "relaxed_in": "r²SCAN", "starting_structure": "a guess, made by putting other elements into another crystal's structure, and relaxing or resizing it with learned potentials"}, "values": {"infrared_active_lines": 24, "strongest_line_cm-1": 649, "its_intensity_km_per_mol": 280, "total_intensity_km_per_mol": 1744, "highest_polar_longitudinal_frequency_cm-1": 691, "lines": [{"frequency_cm-1": 49, "symmetry": "Au", "relative_intensity": 8, "raman_active": false, "kinetic_energy": "Ba 48%, F 36%, Sb 16%"}, {"frequency_cm-1": 52, "symmetry": "Ag", "relative_intensity": null, "raman_active": true, "kinetic_energy": "Ba 41%, Sb 33%, F 26%"}, {"frequency_cm-1": 61, "symmetry": "Ag", "relative_intensity": null, "raman_active": true, "kinetic_energy": "Sb 41%, F 37%, Ba 22%", "motion": "shifts SbF₆ groups"}, {"frequency_cm-1": 63, "symmetry": "Au", "relative_intensity": 12, "raman_active": false, "kinetic_energy": "Ba 53%, F 31%, Sb 16%"}, {"frequency_cm-1": 73, "symmetry": "Au", "relative_intensity": 6, "raman_active": false, "kinetic_energy": "F 68%, Ba 24%", "motion": "turns SbF₆ groups"}, {"frequency_cm-1": 77, "symmetry": "Ag", "relative_intensity": null, "raman_active": true, "kinetic_energy": "F 39%, Sb 34%, Ba 27%", "motion": "shifts SbF₆ groups"}, {"frequency_cm-1": 79, "symmetry": "Ag", "relative_intensity": null, "raman_active": true, "kinetic_energy": "F 47%, Sb 31%, Ba 23%", "motion": "shifts SbF₆ groups"}, {"frequency_cm-1": 84, "symmetry": "Ag", "relative_intensity": null, "raman_active": true, "kinetic_energy": "Ba 72%, F 22%"}, {"frequency_cm-1": 96, "symmetry": "Au", "relative_intensity": 11, "raman_active": false, "kinetic_energy": "F 76%, Ba 20%", "motion": "turns SbF₆ groups"}, {"frequency_cm-1": 101, "symmetry": "Ag", "relative_intensity": null, "raman_active": true, "kinetic_energy": "F 85%", "motion": "turns SbF₆ groups"}, {"frequency_cm-1": 106, "symmetry": "Au", "relative_intensity": 9, "raman_active": false, "kinetic_energy": "F 69%, Ba 25%", "motion": "turns SbF₆ groups"}, {"frequency_cm-1": 111, "symmetry": "Ag", "relative_intensity": null, "raman_active": true, "kinetic_energy": "F 87%", "motion": "turns SbF₆ groups"}, {"frequency_cm-1": 114, "symmetry": "Au", "relative_intensity": 0, "raman_active": false, "kinetic_energy": "F 96%", "motion": "turns SbF₆ groups"}, {"frequency_cm-1": 115, "symmetry": "Ag", "relative_intensity": null, "raman_active": true, "kinetic_energy": "F 95%", "motion": "turns SbF₆ groups"}, {"frequency_cm-1": 124, "symmetry": "Ag", "relative_intensity": null, "raman_active": true, "kinetic_energy": "Ba 81%, F 19%"}, {"frequency_cm-1": 138, "symmetry": "Ag", "relative_intensity": null, "raman_active": true, "kinetic_energy": "F 87%"}, {"frequency_cm-1": 153, "symmetry": "Au", "relative_intensity": 29, "raman_active": false, "kinetic_energy": "F 91%"}, {"frequency_cm-1": 188, "symmetry": "Au", "relative_intensity": 0, "raman_active": false, "kinetic_energy": "F 99%", "motion": "bends SbF₆ groups"}, {"frequency_cm-1": 189, "symmetry": "Ag", "relative_intensity": null, "raman_active": true, "kinetic_energy": "F 99%", "motion": "bends SbF₆ groups"}, {"frequency_cm-1": 193, "symmetry": "Ag", "relative_intensity": null, "raman_active": true, "kinetic_energy": "F 99%", "motion": "bends SbF₆ groups"}, {"frequency_cm-1": 196, "symmetry": "Au", "relative_intensity": 6, "raman_active": false, "kinetic_energy": "F 98%", "motion": "bends SbF₆ groups"}, {"frequency_cm-1": 203, "symmetry": "Ag", "relative_intensity": null, "raman_active": true, "kinetic_energy": "F 99%", "motion": "bends SbF₆ groups"}, {"frequency_cm-1": 206, "symmetry": "Au", "relative_intensity": 3, "raman_active": false, "kinetic_energy": "F 100%", "motion": "bends SbF₆ groups"}, {"frequency_cm-1": 228, "symmetry": "Au", "relative_intensity": 71, "raman_active": false, "kinetic_energy": "F 90%"}, {"frequency_cm-1": 252, "symmetry": "Au", "relative_intensity": 35, "raman_active": false, "kinetic_energy": "F 76%, Sb 24%", "motion": "bends SbF₆ groups"}, {"frequency_cm-1": 255, "symmetry": "Ag", "relative_intensity": null, "raman_active": true, "kinetic_energy": "F 97%"}, {"frequency_cm-1": 256, "symmetry": "Au", "relative_intensity": 4, "raman_active": false, "kinetic_energy": "F 90%", "motion": "bends SbF₆ groups"}, {"frequency_cm-1": 260, "symmetry": "Au", "relative_intensity": 63, "raman_active": false, "kinetic_energy": "F 83%", "motion": "bends SbF₆ groups"}, {"frequency_cm-1": 262, "symmetry": "Ag", "relative_intensity": null, "raman_active": true, "kinetic_energy": "F 76%, Sb 24%", "motion": "bends SbF₆ groups"}, {"frequency_cm-1": 265, "symmetry": "Au", "relative_intensity": 34, "raman_active": false, "kinetic_energy": "F 82%, Sb 17%", "motion": "bends SbF₆ groups"}, {"frequency_cm-1": 271, "symmetry": "Ag", "relative_intensity": null, "raman_active": true, "kinetic_energy": "F 99%", "motion": "bends SbF₆ groups"}, {"frequency_cm-1": 283, "symmetry": "Au", "relative_intensity": 21, "raman_active": false, "kinetic_energy": "F 85%", "motion": "bends SbF₆ groups"}, {"frequency_cm-1": 285, "symmetry": "Ag", "relative_intensity": null, "raman_active": true, "kinetic_energy": "F 96%"}, {"frequency_cm-1": 292, "symmetry": "Ag", "relative_intensity": null, "raman_active": true, "kinetic_energy": "F 95%", "motion": "bends SbF₆ groups"}, {"frequency_cm-1": 297, "symmetry": "Ag", "relative_intensity": null, "raman_active": true, "kinetic_energy": "F 90%", "motion": "bends SbF₆ groups"}, {"frequency_cm-1": 298, "symmetry": "Au", "relative_intensity": 0, "raman_active": false, "kinetic_energy": "F 100%", "motion": "bends SbF₆ groups"}, {"frequency_cm-1": 300, "symmetry": "Ag", "relative_intensity": null, "raman_active": true, "kinetic_energy": "F 86%", "motion": "bends SbF₆ groups"}, {"frequency_cm-1": 306, "symmetry": "Ag", "relative_intensity": null, "raman_active": true, "kinetic_energy": "F 88%", "motion": "bends SbF₆ groups"}, {"frequency_cm-1": 309, "symmetry": "Au", "relative_intensity": 2, "raman_active": false, "kinetic_energy": "F 91%", "motion": "bends SbF₆ groups"}, {"frequency_cm-1": 551, "symmetry": "Au", "relative_intensity": 4, "raman_active": false, "kinetic_energy": "F 99%", "motion": "stretches Sb–F antisymmetrically"}, {"frequency_cm-1": 556, "symmetry": "Ag", "relative_intensity": null, "raman_active": true, "kinetic_energy": "F 100%", "motion": "stretches Sb–F antisymmetrically"}, {"frequency_cm-1": 557, "symmetry": "Ag", "relative_intensity": null, "raman_active": true, "kinetic_energy": "F 100%", "motion": "stretches Sb–F antisymmetrically"}, {"frequency_cm-1": 568, "symmetry": "Au", "relative_intensity": 7, "raman_active": false, "kinetic_energy": "F 99%", "motion": "stretches Sb–F antisymmetrically"}, {"frequency_cm-1": 622, "symmetry": "Au", "relative_intensity": 38, "raman_active": false, "kinetic_energy": "F 91%", "motion": "stretches Sb–F"}, {"frequency_cm-1": 626, "symmetry": "Ag", "relative_intensity": null, "raman_active": true, "kinetic_energy": "F 91%", "motion": "stretches Sb–F"}, {"frequency_cm-1": 634, "symmetry": "Au", "relative_intensity": 96, "raman_active": false, "kinetic_energy": "F 80%, Sb 20%", "motion": "stretches Sb–F antisymmetrically"}, {"frequency_cm-1": 636, "symmetry": "Ag", "relative_intensity": null, "raman_active": true, "kinetic_energy": "F 87%", "motion": "stretches Sb–F"}, {"frequency_cm-1": 642, "symmetry": "Au", "relative_intensity": 62, "raman_active": false, "kinetic_energy": "F 87%", "motion": "stretches Sb–F"}, {"frequency_cm-1": 649, "symmetry": "Au", "relative_intensity": 100, "raman_active": false, "kinetic_energy": "F 80%, Sb 20%", "motion": "stretches Sb–F antisymmetrically"}, {"frequency_cm-1": 653, "symmetry": "Ag", "relative_intensity": null, "raman_active": true, "kinetic_energy": "F 78%, Sb 22%", "motion": "stretches Sb–F antisymmetrically"}, {"frequency_cm-1": 656, "symmetry": "Ag", "relative_intensity": null, "raman_active": true, "kinetic_energy": "F 79%, Sb 21%", "motion": "stretches Sb–F antisymmetrically"}]}, "ground_state": {"method": "r²SCAN", "program": "dft", "energy_above_hull_meV_per_atom": 0, "magnetic_order": "none"}, "notes_on_the_results": {"notes": ["The second strongest line, at 634 cm⁻¹, is 96% as strong as the strongest, so a small error could make them change places.", "The Born charges, as means over directions and each element's atoms, are 2.70 for Ba, 4.16 for Sb and −0.98 for F. A line's dipole needn't follow from the mean Born charges, since their principal values run from −1.69 to −0.63 for F."]}, "run_times": {"this_property": ["r²SCAN DFPT Γ-point phonons, permittivity and Born charges with their ground state (18 atoms, 45 k-points, further k-points of its own for the field's response): 45 s on 16 vCPUs (AMD EPYC)."]}}